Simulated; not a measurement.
{"series": "added HX (4.1 per nm², or 2/3 for each (1×1) cell of the unreconstructed face), on bare GaN(10-10)", "what_changes": "the halogen X", "about": "These values are gathered from the members' own records, and the series may have further members that aren't given here. A pair of members is compared in the methods that have both. The methods disagree on it if two put it in opposite orders, each by more than any stated margin, and it's otherwise too close to tell if one is within that margin. Signs are counted likewise. A percentage is null where the mean size is within the margin. Agreement between methods doesn't show that they're right.", "quantities": [{"quantity": "the mean energy of HX(g) → HX(surface, split or whole), in eV", "methods_and_checks": ["r²SCAN+rVV10, on the lowest structures that a search on learned potentials and DFT's relaxations found. A mean or a change counts from the starting surface. RPBE, rev-vdW-DF2 and HSE06 are single points on the r²SCAN+rVV10 structures and lattice, and of those only rev-vdW-DF2 has dispersion. The cell keeps the untreated lattice, so a modified layer can be strained. Energies have no zero-point, thermal or spin–orbit terms, and none is a barrier. These values haven't been checked against measurements."], "members": [{"member": "F", "note": "The added atoms lie on the surface, and break none of its back bonds. Still whole: 0 of the 4 HF.", "r²SCAN+rVV10": -2.94, "RPBE": -2.37, "rev-vdW-DF2": -2.67, "HSE06": -2.73}, {"member": "Cl", "note": "The added atoms lie on the surface, and break none of its back bonds. Still whole: 0 of the 4 HCl.", "r²SCAN+rVV10": -3.25, "RPBE": -2.55, "rev-vdW-DF2": -2.98, "HSE06": -3.01}, {"member": "Br", "note": "The added atoms lie on the surface, and break none of its back bonds. Still whole: 0 of the 4 HBr.", "r²SCAN+rVV10": -3.38, "RPBE": -2.63, "rev-vdW-DF2": -3.1, "HSE06": -3.12}], "agreement": {"margin": 0.03, "all methods": {"on_each_member's_sign": {"agree": 3, "disagree": 0}, "on_each_pair's_order": {"agree": 3, "disagree": 0}}, "RPBE against r²SCAN+rVV10": {"on_each_member's_sign": {"agree": 3, "disagree": 0}, "on_each_pair's_order": {"agree": 3, "disagree": 0}, "mean_difference": 0.673, "mean_absolute_difference_as_percent_of_the_mean_size": 21.1, "mean_absolute_difference_in_changes_between_members_as_percent_of_their_mean_size": 40.9}, "rev-vdW-DF2 against r²SCAN+rVV10": {"on_each_member's_sign": {"agree": 3, "disagree": 0}, "on_each_pair's_order": {"agree": 3, "disagree": 0}, "mean_difference": 0.273, "mean_absolute_difference_as_percent_of_the_mean_size": 8.6, "mean_absolute_difference_in_changes_between_members_as_percent_of_their_mean_size": 2.3}, "HSE06 against r²SCAN+rVV10": {"on_each_member's_sign": {"agree": 3, "disagree": 0}, "on_each_pair's_order": {"agree": 3, "disagree": 0}, "mean_difference": 0.237, "mean_absolute_difference_as_percent_of_the_mean_size": 7.4, "mean_absolute_difference_in_changes_between_members_as_percent_of_their_mean_size": 11.4}}}, {"quantity": "the rise of the vacuum level over the slab's inside, in eV", "methods_and_checks": ["r²SCAN+rVV10, on the lowest structures that a search on learned potentials and DFT's relaxations found. A mean or a change counts from the starting surface. RPBE, rev-vdW-DF2 and HSE06 are single points on the r²SCAN+rVV10 structures and lattice, and of those only rev-vdW-DF2 has dispersion. The cell keeps the untreated lattice, so a modified layer can be strained. Energies have no zero-point, thermal or spin–orbit terms, and none is a barrier. These values haven't been checked against measurements."], "members": [{"member": "F", "r²SCAN+rVV10": 1.42, "RPBE": 1.42, "rev-vdW-DF2": 1.33, "HSE06": 1.57}, {"member": "Cl", "r²SCAN+rVV10": 1.33, "RPBE": 1.37, "rev-vdW-DF2": 1.22, "HSE06": 1.48}, {"member": "Br", "r²SCAN+rVV10": 1.16, "RPBE": 1.19, "rev-vdW-DF2": 1.02, "HSE06": 1.31}], "agreement": {"margin": 0.03, "all methods": {"on_each_member's_sign": {"agree": 3, "disagree": 0}, "on_each_pair's_order": {"agree": 3, "disagree": 0}}, "RPBE against r²SCAN+rVV10": {"on_each_member's_sign": {"agree": 3, "disagree": 0}, "on_each_pair's_order": {"agree": 3, "disagree": 0}, "mean_difference": 0.0233, "mean_absolute_difference_as_percent_of_the_mean_size": 1.8, "mean_absolute_difference_in_changes_between_members_as_percent_of_their_mean_size": 15.4}, "rev-vdW-DF2 against r²SCAN+rVV10": {"on_each_member's_sign": {"agree": 3, "disagree": 0}, "on_each_pair's_order": {"agree": 3, "disagree": 0}, "mean_difference": -0.113, "mean_absolute_difference_as_percent_of_the_mean_size": 8.7, "mean_absolute_difference_in_changes_between_members_as_percent_of_their_mean_size": 19.2}, "HSE06 against r²SCAN+rVV10": {"on_each_member's_sign": {"agree": 3, "disagree": 0}, "on_each_pair's_order": {"agree": 3, "disagree": 0}, "mean_difference": 0.15, "mean_absolute_difference_as_percent_of_the_mean_size": 11.5, "mean_absolute_difference_in_changes_between_members_as_percent_of_their_mean_size": 0.0}}}, {"quantity": "the energy to take off GaX₃(g), in eV", "methods_and_checks": ["r²SCAN+rVV10. Each value is one local removal from the lowest structure that a search found, with ligands from within 5 Å. What stays behind was only relaxed, so a value is an upper bound, and can jump by several eV between members with the atom that was within reach and how well its hole heals. All the methods share those structures, so their agreement doesn't make such a jump a trend in etching. None has been checked against a measurement. RPBE, rev-vdW-DF2 and HSE06 are single points on the r²SCAN+rVV10 structures and lattice, and of those only rev-vdW-DF2 has dispersion. The cell keeps the untreated lattice, so a modified layer can be strained. Energies have no zero-point, thermal or spin–orbit terms, and none is a barrier."], "members": [{"member": "F", "note": "Bonds cut: 3 Ga–N and 2 Ga–F. It had 1 of its 3 ligands, and took 2 from other atoms.", "r²SCAN+rVV10": 7.03, "RPBE": 5.23, "rev-vdW-DF2": 6.32, "HSE06": 6.38}, {"member": "Cl", "note": "Bonds cut: 3 Ga–N and 2 Ga–Cl. It had 1 of its 3 ligands, and took 2 from other atoms.", "r²SCAN+rVV10": 6.76, "RPBE": 4.64, "rev-vdW-DF2": 6.11, "HSE06": 5.89}, {"member": "Br", "note": "Bonds cut: 4 Ga–N and 3 Ga–Br. It had none of its 3 ligands, and took 3 from other atoms.", "r²SCAN+rVV10": 9.03, "RPBE": 6.48, "rev-vdW-DF2": 8.19, "HSE06": 8.07}], "agreement": {"margin": 0.03, "all methods": {"on_each_member's_sign": {"agree": 3, "disagree": 0}, "on_each_pair's_order": {"agree": 3, "disagree": 0}}, "RPBE against r²SCAN+rVV10": {"on_each_member's_sign": {"agree": 3, "disagree": 0}, "on_each_pair's_order": {"agree": 3, "disagree": 0}, "mean_difference": -2.16, "mean_absolute_difference_as_percent_of_the_mean_size": 28.4, "mean_absolute_difference_in_changes_between_members_as_percent_of_their_mean_size": 33.0}, "rev-vdW-DF2 against r²SCAN+rVV10": {"on_each_member's_sign": {"agree": 3, "disagree": 0}, "on_each_pair's_order": {"agree": 3, "disagree": 0}, "mean_difference": -0.733, "mean_absolute_difference_as_percent_of_the_mean_size": 9.6, "mean_absolute_difference_in_changes_between_members_as_percent_of_their_mean_size": 8.4}, "HSE06 against r²SCAN+rVV10": {"on_each_member's_sign": {"agree": 3, "disagree": 0}, "on_each_pair's_order": {"agree": 3, "disagree": 0}, "mean_difference": -0.827, "mean_absolute_difference_as_percent_of_the_mean_size": 10.9, "mean_absolute_difference_in_changes_between_members_as_percent_of_their_mean_size": 13.7}}}, {"quantity": "the energy to take off NH₃(g), in eV", "methods_and_checks": ["r²SCAN+rVV10. Each value is one local removal from the lowest structure that a search found, with ligands from within 5 Å. What stays behind was only relaxed, so a value is an upper bound, and can jump by several eV between members with the atom that was within reach and how well its hole heals. All the methods share those structures, so their agreement doesn't make such a jump a trend in etching. None has been checked against a measurement. RPBE, rev-vdW-DF2 and HSE06 are single points on the r²SCAN+rVV10 structures and lattice, and of those only rev-vdW-DF2 has dispersion. The cell keeps the untreated lattice, so a modified layer can be strained. Energies have no zero-point, thermal or spin–orbit terms, and none is a barrier."], "members": [{"member": "F", "note": "Bonds cut: 3 Ga–N and 2 N–H. It had 1 of its 3 ligands, and took 2 from other atoms.", "r²SCAN+rVV10": 6.43, "RPBE": 4.96, "rev-vdW-DF2": 5.91, "HSE06": 6.05}, {"member": "Cl", "note": "Bonds cut: 3 Ga–N and 2 N–H. It had 1 of its 3 ligands, and took 2 from other atoms.", "r²SCAN+rVV10": 6.19, "RPBE": 4.74, "rev-vdW-DF2": 5.68, "HSE06": 5.84}, {"member": "Br", "note": "Bonds cut: 2 N–H and 3 Ga–N. It had 1 of its 3 ligands, and took 2 from other atoms.", "r²SCAN+rVV10": 6.08, "RPBE": 4.65, "rev-vdW-DF2": 5.58, "HSE06": 5.75}], "agreement": {"margin": 0.03, "all methods": {"on_each_member's_sign": {"agree": 3, "disagree": 0}, "on_each_pair's_order": {"agree": 3, "disagree": 0}}, "RPBE against r²SCAN+rVV10": {"on_each_member's_sign": {"agree": 3, "disagree": 0}, "on_each_pair's_order": {"agree": 3, "disagree": 0}, "mean_difference": -1.45, "mean_absolute_difference_as_percent_of_the_mean_size": 23.3, "mean_absolute_difference_in_changes_between_members_as_percent_of_their_mean_size": 11.4}, "rev-vdW-DF2 against r²SCAN+rVV10": {"on_each_member's_sign": {"agree": 3, "disagree": 0}, "on_each_pair's_order": {"agree": 3, "disagree": 0}, "mean_difference": -0.51, "mean_absolute_difference_as_percent_of_the_mean_size": 8.2, "mean_absolute_difference_in_changes_between_members_as_percent_of_their_mean_size": 5.7}, "HSE06 against r²SCAN+rVV10": {"on_each_member's_sign": {"agree": 3, "disagree": 0}, "on_each_pair's_order": {"agree": 3, "disagree": 0}, "mean_difference": -0.353, "mean_absolute_difference_as_percent_of_the_mean_size": 5.7, "mean_absolute_difference_in_changes_between_members_as_percent_of_their_mean_size": 14.3}}}]}